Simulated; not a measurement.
{"material": "P4/nmm BiOI(001) on Pnma Ba₅P₄(010)", "family": "junctions of semiconductors and insulators", "design": {"substrate": "Ba5P4", "film": "BiOI", "fit": 1}, "method": "Our DFT code. r²SCAN+rVV10 with PAW at 480 eV and a dipole correction, on two stoichiometric slabs that meet at one interface, in vacuum. A metal's slab is about 12 Å thick, and another's about 18 to 22 Å, or less in the densest crystals. The learned potential PET-MAD, with D3, thins the strained film, relaxes each slab's far face, and searches the placings of a few stored endings. It moves a magnetic metal, and some other magnets, only as a whole, and those thin as a usual metal does. For up to three pairs of endings, DFT then relaxes up to 6 Å on each side of the interface, with the rest of the film rigid, and the same atoms of each slab alone. The values are those of the pair with the highest work of separation less the cost of its two cuts, which is the potential's less what the bare slabs gain in DFT. Band edges are the unstrained bulk crystals' in HSE06, plus spin–orbit shifts from r²SCAN in VASP where an element is as heavy as Cu (in a magnet, only with Se, Br, Te or I). They are lined up by the atoms' potentials in each slab's middle, and followed to the interface along any field there. Where a metal's carriers enter r²SCAN's own bands, they are read just behind the relaxed atoms. The crystals were relaxed once beforehand in VASP's r²SCAN+rVV10, and PET-MAD ranked their faces.", "check_against_measurements": {"summary": "The valence offsets were compared with published measurements on 103 pairs, whatever face was measured, and the conduction offsets on 40, many of them derived from measured gaps. They were 0.91 and 0.93 eV off (root mean square). Half of the valence offsets were within 0.38 eV, but 19 missed by over 1 eV, and the worst by 3.9 eV. Sorted afterwards, those with a face that is said to be made neutral by a partly filled plane, or with a warning of a field, did no better than predicting no change, and those with a gap of over 6 eV were about 1.2 eV off. The work and the dipole are unchecked. About a fifth of the library was added after this comparison: most of its magnets, ordered alloys and semimetals, every crystal of over 24 atoms, and those with Pr, Nd or a noble gas.", "properties": {"valence offset": {"bar": "missed, with a mean error in a change of 0.92 eV, against a bar of 0.35 and 1.76 for predicting no change", "least_change_taken_as_resolved": "0.95 eV"}, "conduction offset": {"bar": "missed, with a mean error in a change of 0.70 eV, against a bar of 0.35 and 1.42 for predicting no change", "least_change_taken_as_resolved": "0.95 eV"}}}, "no_result": "The band edges of bulk Ba₅P₄ couldn't be calculated, so no DFT was run on the interface. The electrons did not reach self-consistency.", "run_times": ["r²SCAN+rVV10 potentials and edges of a bulk crystal in our DFT code, 2 runs (6 to 36 atoms): 7 to 35 s each on 16 vCPUs (AMD EPYC, Intel Xeon).", "HSE06 band edges of a bulk crystal in our DFT code (36 atoms): 22 s on 60 vCPUs (AMD EPYC).", "HSE06 band edges of a bulk crystal in our DFT code (6 atoms): 9 s on 16 vCPUs (Intel Xeon).", "structure search with the learned potential PET-MAD and D3 (216 atoms): 280 s on 16 vCPUs (Intel Xeon)."]}